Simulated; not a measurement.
{"reaction": "InH2F + AlH3 → InH3 + AlH2F", "what": "Exchange of ligands in the gas: F on In changes places with H on the Al of AlH3.", "about": "One reaction of two uncharged molecules in the gas. The first is a precursor for atomic layer or chemical vapour deposition, a fragment of one or the product of its earlier exchanges, and the other a co-reactant, etchant, by-product or radical that it may meet. Such reactions run where doses overlap, and are only analogues of those on a surface. The reaction was listed by rule, so the same pair may react faster in another way, and its molecules may never have been made. Each is taken as a monomer, though some, such as BH3 and many of Al's, dimerise. Formulas show which atoms are joined, and no multiple bonds.", "method": {"program": "PySCF 2.15.1, in Gaussian basis sets with density fitting. Elements beyond Kr have scalar-relativistic core potentials, and lighter ones no relativity.", "search": "The learned potential OrbMol-v2 searched each molecule's shapes, conformers and spins. It sought the path from random guesses with the bonds half made, and by drawing the free molecules together, and followed each saddle down on both sides. Isomers of one complex are taken to interconvert freely.", "structures": "The lowest few forms of each molecule and the lowest path's saddles were relaxed in ωB97X-D3(BJ), in def2-TZVP with def2-SVP on C and H. So were that path's intermediates, and the reactants' complex and the deepest one where the potential binds them by over 34 kJ/mol, in one whole spin. That functional also gave the harmonic vibrations (by finite differences), the dipoles, the Mayer bond orders and the Hirshfeld charges, whose free atoms are spherical, spin-restricted Hartree–Fock ones.", "energies": "Single points on those structures in def2-TZVPD, with no counterpoise correction. ωB97M-V is the main method, and each molecule has the spin that is lowest in it. Open shells are unrestricted, and so is a singlet saddle, pair's complex or molecule with a partly filled d shell, where ωB97X-D3(BJ) finds that lower. Those states were tested for stability only in that functional, from which the others start. The d⁰ molecules of Cr, Ru and Os were tested too, unless a doubt says otherwise, but are taken as open shells only where all four functionals prefer that by 8 kJ/mol or more, since exact exchange favours it. Other singlet molecules are restricted and untested. r²SCAN has no exact exchange, and usually puts barriers too low. Spin–orbit coupling is left out, but for the levels of free O, OH and halogen atoms, which are from separate first-order PBE0 runs in our DFT code.", "CCSD(T)": "On restricted Hartree–Fock orbitals with a frozen core, in def2-TZVPP, plus MP2's change on going to def2-QZVPP. It isn't extrapolated to a complete basis. Transition metals' outer s and p shells, and the d shells of Ga to Br and In to I, are correlated in these valence bases with no counterpoise correction, which overbinds their saddles and complexes (by up to 26 kJ/mol, or 39%, in a few tests in MP2).", "thermal_terms": "Ideal gases at 1 bar, of rigid rotors with unscaled harmonic vibrations, each in one conformer. The entropy of modes under about 100 cm⁻¹ is damped by Grimme's formula. All the methods share these terms.", "rates": "Transition-state theory from the free reactants over each saddle, with Eckart's tunnelling. That is in series with their meeting, as hard spheres 5 Å across, and with the products' parting, by detailed balance with such a meeting (or for a single product, with its falling apart at kT/h). They're forward rates, in the limit of high pressure, with any complex in a steady state. An error of 10 kJ/mol changes one eightfold at 300 °C. The shared entropies' error can be tenfold too, and isn't in the spread."}, "known_errors": ["Against measurements on small molecules, ωB97M-V missed three of our five marks. Its reaction enthalpies are off by 7 kJ/mol on average (8%) in 27 cases with no transition metal, which passed, and by 20 (24%) in 14 with one, which missed. Its 16 rates of abstraction are off threefold on average, which passed. Its 12 other rates are off twentyfold, and their changes between like cases by 106%, which missed. The worst are its only two of transition metals: Ti(NMe2)4 with NH3 is ten million times too slow, for no known reason, and Fe(CO)4 with H2, which changes spin, 20,000 times too fast. Its 20 activation energies are off by 7 kJ/mol (42%), which missed. In that order CCSD(T), which lacks that Ti case, is off by 6%, 16%, elevenfold, eightfold and 21%. Four more cases have no calculated rate. Nearly all the rates are of silanes and germanes, and none is of Mo, W, Ru, Rh or Ir, nor of an exchange between centres, a silylation, an addition to an oxo or a transfer of O.", "In 47 random cases with a rate, most of them small, a separate search from other random starts gave one over ten times higher in 1 (2%), by 300,000 times, and over ten times lower in 2.", "DFT refines only the potential's lowest saddle for a stage, unless that fails. "], "molecules": {"InH2F": {"spin": "singlet", "reacting_bonds": ["In–F 1.96 Å, order 0.80"], "charges_e": ["In +0.63"], "dipole_D": 3.07, "symmetry_number": 2}, "AlH3": {"spin": "singlet", "reacting_bonds": ["Al–H 1.59 Å, order 0.95"], "charges_e": ["Al +0.49"], "dipole_D": 0.0, "symmetry_number": 6}, "InH3": {"spin": "singlet", "reacting_bonds": ["In–H 1.72 Å, order 0.96"], "charges_e": ["In +0.45"], "dipole_D": 0.0, "symmetry_number": 6}, "AlH2F": {"spin": "singlet", "reacting_bonds": ["Al–F 1.66 Å, order 1.08"], "charges_e": ["Al +0.61"], "dipole_D": 1.37, "symmetry_number": 2}}, "reaction_enthalpy_at_298_K_kJ_mol": {"ωB97M-V": -112.0, "PW6B95-D3(BJ)": -108.8, "PBE0-D3(BJ)": -108.9, "r²SCAN-D4": -108.4, "CCSD(T)": -113.2, "range": "4.8 kJ/mol, 4% of their mean size", "signs": "agree"}, "of_which_zero_point_kJ_mol": 0.4, "reaction_entropy_at_298_K_J_mol_K": -2.2, "ωB97M-V_reaction_free_energy_at_1_bar_kJ_mol": {"100 °C": -111.1, "200 °C": -110.8, "300 °C": -110.5, "400 °C": -110.2}, "paths": [{"whole_spin": "singlet", "tries": 64, "path": "The lowest found. A lower one may exist.", "stages": [{"no_barrier": "On the potential the free reactants can fall together into the products' complex with no barrier. ωB97X-D3(BJ) single points at 23 places on that approach, from +0 to -232 kJ/mol over those molecules in their lowest spins, show none over 4 kJ/mol, though one between two of them wouldn't show, and that functional and basis tend to bind more than ωB97M-V does."}], "lowest_complexes_found": [{"what": "the products' complex", "enthalpy_over_the_free_reactants_at_298_K_kJ_mol": {"ωB97M-V": -211.2, "PW6B95-D3(BJ)": -216.6, "PBE0-D3(BJ)": -220.0, "r²SCAN-D4": -224.4, "range": "13.2 kJ/mol, 6% of their mean size", "signs": "agree"}, "entropy_at_298_K_J_mol_K": -141.4, "parting": ["In–F 3.74 Å, order 0.00", "Al–H 1.73 Å, order 0.56"], "forming": ["In–H 1.94 Å, order 0.38", "Al–F 1.66 Å, order 1.06"], "other_bonds_between_the_two": ["In–Al 2.74 Å, order 0.32", "In–H 1.94 Å, order 0.38"], "charge_on_the_first_reactants_atoms_e": -0.07}, {"what": "the reactants' complex", "enthalpy_over_the_free_reactants_at_298_K_kJ_mol": {"ωB97M-V": -88.0, "PW6B95-D3(BJ)": -95.2, "PBE0-D3(BJ)": -98.7, "r²SCAN-D4": -101.9, "range": "13.9 kJ/mol, 14% of their mean size", "signs": "agree"}, "entropy_at_298_K_J_mol_K": -138.5, "parting": ["In–F 1.95 Å, order 0.81", "Al–H 1.75 Å, order 0.54"], "forming": ["In–H 1.91 Å, order 0.40", "Al–F 3.80 Å, order 0.00"], "other_bonds_between_the_two": ["In–Al 2.72 Å, order 0.34", "H–Al 1.75 Å, order 0.53"], "charge_on_the_first_reactants_atoms_e": 0.03}]}], "rates": {"no_saddle": "The methods enter only by the reaction's free energy, so their agreement says nothing of the rate's error.", "°C": [100, 200, 300, 400], "log10_rate_constant_cm3_per_molecule_and_s": {"hard spheres": [-9.4, -9.3, -9.3, -9.2]}, "ωB97M-V_log10_chance_per_collision": [0.0, 0.0, 0.0, 0.0], "ωB97M-V_limited_at_300_°C_by": "the reactants' meeting, so this is only a ceiling, and the need to line up can make the real rate far lower"}, "run_times": ["search over shapes, conformers and spins, with the learned potential OrbMol-v2, 4 runs (4 atoms): 10 to 13 s each on 4 vCPUs (AMD EPYC, Intel Xeon).", "ωB97X-D3(BJ) relaxations and vibrations, and single points in four functionals, in PySCF, 4 runs (4 atoms): 15 to 34 s each on 4 vCPUs (AMD EPYC).", "search for a reaction's path, with the learned potential OrbMol-v2 (8 atoms): 168 s on 16 vCPUs (AMD EPYC).", "ωB97X-D3(BJ) single points along a path, in PySCF (8 atoms): 91 s on 4 vCPUs (AMD EPYC).", "ωB97X-D3(BJ) relaxation of a complex, its vibrations, and single points in four functionals, in PySCF, 2 runs (8 atoms): 165 to 171 s each on 4 vCPUs (AMD EPYC).", "CCSD(T) in a triple-zeta basis, and MP2 in that and a quadruple-zeta one, in PySCF, 4 runs (4 atoms): 7 to 49 s each on 4 vCPUs (AMD EPYC)."]}